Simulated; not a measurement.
{"formula": "KY(CN2)2", "space_group": "Pbcn", "property": "effective masses", "method": {"name": "r²SCAN without spin–orbit coupling or phonons, as the bare bands' conductivity masses, averaged over each edge's carriers at 300 K", "program": "The DFT code and BoltzTraP2 26.3.1", "known_error": "We have no test on bands as narrow as its holes', whose masses depend strongly on the functional, and whose real carriers often hop as small polarons, while in our tests the electrons' masses of 12 semiconductors were 8% off HSE06's."}, "notes": ["A carrier's mass is the harmonic mean over directions.", "The distance to the next band is the least at one k-point, among the states within 0.1 eV of the edge.", "A density-of-states mass gives the effective density of states at 300 K, and can lie under the conductivity mass where a band isn't parabolic.", "Coordinates of k are in the reciprocal axes of the conventional cell.", "The remaining notes are on the crystal's structure and ground state.", "The gap in r²SCAN is typically 20 to 30% too narrow, by our tests."], "structure": {"cell": {"a": 9.816, "b": 8.108, "c": 6.503}, "sites": [["K", "4c", 0, 0.1172, 0.25], ["Y", "4c", 0, 0.6151, 0.25], ["C", "8d", 0.2415, 0.366, 0.0968], ["N", "8d", 0.1229, 0.4099, 0.0623], ["N", "8d", 0.1421, 0.1762, 0.6305]], "relaxed_in": "r²SCAN", "starting_structure": "a guess, made by putting other elements into another crystal's structure, and relaxing or resizing it with learned potentials"}, "values": {"electron_mass_mₑ": 1.6, "electron_masses_by_direction_mₑ": {"along a": 1.4, "along b": 1.6, "along c": 2.1}, "electron_density_of_states_mass_mₑ": 1.5, "effective_density_of_conduction_states_at_300_K_per_cm3": 4.4e+19, "conduction_bottom_at": "Γ", "distance_to_the_next_conduction_band_eV": 0.04, "hole_mass_mₑ": 4.3, "hole_masses_by_direction_mₑ": {"along b": 2.5, "along a": 5.0, "along c": 9.9}, "hole_density_of_states_mass_mₑ": 7.6, "effective_density_of_valence_states_at_300_K_per_cm3": 5.3e+20, "valence_top_at": "near k = (0, 0, 0.26)", "distance_to_the_next_valence_band_eV": 0.0}, "ground_state": {"method": "r²SCAN", "program": "dft", "energy_above_hull_meV_per_atom": 0, "magnetic_order": "none"}, "run_times": {"this_property": ["r²SCAN single point with band energies, 6 runs (32 atoms, 24 k-points): from 12 s (bands at 182 k-points) to 80 s (bands at 320 k-points) on 16 vCPUs, summing to 4.0 min.", "r²SCAN single point with band energies (32 atoms, 24 k-points, bands at 1 k-point): 19 s on 4 vCPUs (Intel Xeon).", "BoltzTraP2, band interpolation and Boltzmann transport (32 atoms, 13 bands, 505 irreducible k-points): 10 s on 4 vCPUs (AMD EPYC).", "Together these used 65 vCPU-minutes."]}}